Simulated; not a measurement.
{"formula": "Ba4Hf3TiO12", "space_group": "Amm2", "property": "band gap", "method": {"name": "HSE06, without phonons or spin–orbit coupling, but for the values that name the coupling", "program": "dft"}, "notes": ["Whether the gap is direct is left open, since the calculated cell is nearly 4 copies of a smaller one, whose bands it folds together.", "The change that spin–orbit coupling makes to the gap is from HSE06 made self-consistent with it."], "structure": {"cell": {"a": 16.438, "b": 5.881, "c": 5.898}, "sites": [["Ba", "4c", 0.1272, 0, 0], ["Ba", "4c", 0.3808, 0, 0.0103], ["Hf", "2a", 0, 0, 0.4995], ["Hf", "4c", 0.2543, 0, 0.501], ["Ti", "2b", 0.5, 0, 0.5349], ["O", "4c", 0.1273, 0, 0.4989], ["O", "4c", 0.3822, 0, 0.4903], ["O", "4d", 0, 0.2501, 0.2495], ["O", "4e", 0.5, 0.2382, 0.7372], ["O", "8f", 0.2539, 0.2497, 0.7497]], "relaxed_in": "r²SCAN", "starting_structure": "a guess, made by putting other elements into another crystal's structure, and relaxing or resizing it with learned potentials"}, "values": {"band_gap_eV": 4.51, "gap_type": null, "least_direct_gap_eV": null, "band_gap_with_spin_orbit_eV": 4.5}, "ground_state": {"method": "r²SCAN", "program": "dft", "energy_above_hull_meV_per_atom": 2, "band_gap_eV": 3.38, "band_gap_with_spin_orbit_eV": 3.37, "magnetic_order": "none"}, "notes_on_the_results": {"on_the_method": {"known_error": "In our tests on 35 oxides of early transition metals to which it gave over 4 eV, HSE06's gap was always wider than the measured one, mostly an edge of absorption, by 1.0 eV on average."}}, "run_times": {"this_property": ["HSE06 single point with band energies, 2 runs (20 atoms): 26 s (15 k-points, bands at 2 k-points) and 85 s (32 k-points, bands at 4 k-points) on 16 vCPUs (AMD EPYC).", "HSE06+SOC single point with band energies (20 atoms, 15 k-points, bands at 2 k-points): 2.2 min on 32 vCPUs (AMD EPYC).", "Together these used 1.7 vCPU-hours."]}}